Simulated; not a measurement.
{"reaction": "PtF6 + Si2Cl6 → Pt(SiCl3)F5 + SiCl3F", "what": "Silylation in the gas: F on Pt changes places with SiCl3 on the Si of Si2Cl6.", "about": "One reaction of two uncharged molecules in the gas. The first is a precursor for atomic layer or chemical vapour deposition, a fragment of one or the product of its earlier exchanges, and the other a co-reactant, etchant, by-product or radical that it may meet. Such reactions run where doses overlap, and are only analogues of those on a surface. The reaction was listed by rule, so the same pair may react faster in another way, and its molecules may never have been made. Each is taken as a monomer, though some, such as BH3 and many of Al's, dimerise. Formulas show which atoms are joined, and no multiple bonds.", "method": {"program": "PySCF 2.15.1, in Gaussian basis sets with density fitting. Elements beyond Kr have scalar-relativistic core potentials, and lighter ones no relativity.", "search": "The learned potential OrbMol-v2 searched each molecule's shapes, conformers and spins. It sought the path from random guesses with the bonds half made, and by drawing the free molecules together, and followed each saddle down on both sides. Isomers of one complex are taken to interconvert freely.", "structures": "The lowest few forms of each molecule and the lowest path's saddles were relaxed in ωB97X-D3(BJ), in def2-TZVP with def2-SVP on C and H. So were that path's intermediates, and the reactants' complex and the deepest one where the potential binds them by over 34 kJ/mol, in one whole spin. That functional also gave the harmonic vibrations (by finite differences), the dipoles, the Mayer bond orders and the Hirshfeld charges, whose free atoms are spherical, spin-restricted Hartree–Fock ones."}, "no_result": "No minimum was found in which Pt(SiCl3)F5 stays as it's written. In ωB97X-D3(BJ) the lowest of its 9 starts relaxed to a form in which a new Si–F bond has formed. So no path was sought.", "run_times": ["search over shapes, conformers and spins, with the learned potential OrbMol-v2, 4 runs (5 to 10 atoms): 20 to 79 s each on 4 vCPUs (AMD EPYC, Intel Xeon).", "ωB97X-D3(BJ) relaxations and vibrations, and single points in four functionals, in PySCF, 2 runs (7 to 10 atoms): 4,288 to 17,936 s each on 16 vCPUs (AMD EPYC).", "ωB97X-D3(BJ) relaxations and vibrations, and single points in four functionals, in PySCF, 2 runs (5 to 8 atoms): 98 to 576 s each on 8 vCPUs (AMD EPYC)."]}